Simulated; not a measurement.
{"series": "Interstitials diffusing along the coincidence interface of RuAl(110) with Si-terminated 3C-SiC(111)", "what_changes": "the moving element", "about": "These values are gathered from the members' own records, and the series may have further members that aren't given here. A pair of members is compared in the methods that have both. The methods disagree on it if two put it in opposite orders, each by more than any stated margin, and it's otherwise too close to tell if one is within that margin. Signs are counted likewise. A percentage is null where the mean size is within the margin. Agreement between methods doesn't show that they're right.", "quantities": [{"quantity": "migration barrier in the easiest direction, in eV", "methods_and_checks": ["r²SCAN forms and saddles in the DFT code, from a learned potential's search, with the other methods as single points on those structures, scaled to their own lattices. They're at 0 K, with one defect in a small periodic cell. Each migration barrier counts from the lowest state in its own cell, so an interface that binds the mover can have a higher one than the crystal and still carry more. A migration barrier leaves out the cost of forming the defect. Antisites weren't sought beside a guest, while one of the host's own defects stands for any small group that was found with that atom less or more. Guests weren't tried inside the liner or cap. This sort missed its lab check, of activation energies along wires' interfaces. Differences between liners or caps were off by 0.39 eV, or 128% of their measured size. Real liners and caps are often amorphous, and ours are crystals."], "members": [{"member": "H as an interstitial", "r²SCAN": 0.95, "PBEsol": 0.91, "RPBE": 0.88}, {"member": "B as an interstitial", "r²SCAN": 2.36, "PBEsol": 2.48, "RPBE": 2.2}, {"member": "C as an interstitial", "r²SCAN": 1.69, "PBEsol": 1.54, "RPBE": 1.48}, {"member": "N as an interstitial", "r²SCAN": 2.48, "PBEsol": 2.16, "RPBE": 2.16}, {"member": "O as an interstitial", "r²SCAN": 2.53, "PBEsol": 2.4, "RPBE": 2.18}, {"member": "F as an interstitial", "r²SCAN": 1.92, "PBEsol": 1.68, "RPBE": 1.59}, {"member": "the Al interstitial", "note": "At the interface its lowest form is Al on Ru and what that has displaced, which in r²SCAN is 1.17 eV under the lowest listed one with no antisite. In the perfect crystal its lowest form is Al on Ru and what that has displaced, which in r²SCAN is 0.44 eV under the lowest listed one with no antisite. For the Al interstitial, at the interface: its lowest form has an atom on another element's site, and might come apart. For the Al interstitial, at the interface: its route along [001] passes a form with an atom on another element's site, and such routes weren't sought systematically.", "r²SCAN": 2.64, "PBEsol": 2.53, "RPBE": 2.38}, {"member": "the Ru interstitial", "note": "For the Ru interstitial, at the interface: the host can rebuild around it into a structure that is 0.34 eV lower in r²SCAN, at the relaxations' settings. That was set aside, so its forms here are only metastable, and a route through rebuilt ones might have a lower top.", "r²SCAN": 1.58, "PBEsol": 1.77, "RPBE": 1.44}], "agreement": {"margin": 0.05, "all methods": {"on_each_member's_sign": {"agree": 8, "disagree": 0}, "on_each_pair's_order": {"agree": 22, "disagree": 4, "too_close_to_tell": 2}}, "PBEsol against r²SCAN": {"on_each_member's_sign": {"agree": 8, "disagree": 0}, "on_each_pair's_order": {"agree": 22, "disagree": 4, "too_close_to_tell": 2}, "mean_difference": -0.085, "mean_absolute_difference_as_percent_of_the_mean_size": 8.0, "mean_absolute_difference_in_changes_between_members_as_percent_of_their_mean_size": 29.5}, "RPBE against r²SCAN": {"on_each_member's_sign": {"agree": 8, "disagree": 0}, "on_each_pair's_order": {"agree": 24, "disagree": 0, "too_close_to_tell": 4}, "mean_difference": -0.23, "mean_absolute_difference_as_percent_of_the_mean_size": 11.4, "mean_absolute_difference_in_changes_between_members_as_percent_of_their_mean_size": 17.7}}}, {"quantity": "segregation energy of the lowest state, in eV (negative where it's bound)", "methods_and_checks": [{"for": ["H as an interstitial", "B as an interstitial", "C as an interstitial", "N as an interstitial", "O as an interstitial", "F as an interstitial", "the Ru interstitial"], "about": "r²SCAN forms and saddles in the DFT code, from a learned potential's search, with the other methods as single points on those structures, scaled to their own lattices. They're at 0 K, with one defect in a small periodic cell. Each migration barrier counts from the lowest state in its own cell, so an interface that binds the mover can have a higher one than the crystal and still carry more. A migration barrier leaves out the cost of forming the defect. Antisites weren't sought beside a guest, while one of the host's own defects stands for any small group that was found with that atom less or more. Guests weren't tried inside the liner or cap. This sort missed its lab check, of activation energies along wires' interfaces. Differences between liners or caps were off by 0.39 eV, or 128% of their measured size. Real liners and caps are often amorphous, and ours are crystals."}, {"for": ["the Al interstitial"], "about": "r²SCAN forms and saddles in the DFT code, from a learned potential's search, with the other methods as single points on those structures, scaled to their own lattices. They're at 0 K, with one defect in a small periodic cell. Each migration barrier counts from the lowest state in its own cell, so an interface that binds the mover can have a higher one than the crystal and still carry more. A migration barrier leaves out the cost of forming the defect. Antisites weren't sought beside a guest, while one of the host's own defects stands for any small group that was found with that atom less or more. Guests weren't tried inside the liner or cap. This sort missed its lab check, of activation energies along wires' interfaces. Differences between liners or caps were off by 0.39 eV, or 128% of their measured size. Real liners and caps are often amorphous, and ours are crystals. The perfect crystal's energy, from which a segregation energy counts, is corrected to a cell of 432 sites, by r²SCAN's change there, in every method. "}], "members": [{"member": "H as an interstitial", "r²SCAN": -0.71, "PBEsol": -0.71, "RPBE": -0.68}, {"member": "B as an interstitial", "r²SCAN": -1.4, "PBEsol": -1.52, "RPBE": -1.3}, {"member": "C as an interstitial", "r²SCAN": -0.17, "PBEsol": -0.07, "RPBE": -0.1}, {"member": "N as an interstitial", "r²SCAN": -1.42, "PBEsol": -1.25, "RPBE": -1.39}, {"member": "O as an interstitial", "r²SCAN": -2.63, "PBEsol": -2.41, "RPBE": -2.5}, {"member": "F as an interstitial", "r²SCAN": -3.1, "PBEsol": -2.93, "RPBE": -2.88}, {"member": "the Al interstitial", "note": "At the interface its lowest form is Al on Ru and what that has displaced, which in r²SCAN is 1.17 eV under the lowest listed one with no antisite. In the perfect crystal its lowest form is Al on Ru and what that has displaced, which in r²SCAN is 0.44 eV under the lowest listed one with no antisite. For the Al interstitial, at the interface: its lowest form has an atom on another element's site, and might come apart. For the Al interstitial, at the interface: its route along [001] passes a form with an atom on another element's site, and such routes weren't sought systematically. For the Al interstitial, in the perfect crystal: its lowest form has an atom on another element's site, and might come apart. For the Al interstitial, in the perfect crystal: its route in any direction passes a form with an atom on another element's site, and such routes weren't sought systematically.", "r²SCAN": -3.2, "PBEsol": -3.48, "RPBE": -3.22}, {"member": "the Ru interstitial", "note": "For the Ru interstitial, at the interface: the host can rebuild around it into a structure that is 0.34 eV lower in r²SCAN, at the relaxations' settings. That was set aside, so its forms here are only metastable, and a route through rebuilt ones might have a lower top.", "r²SCAN": -2.56, "PBEsol": -2.97, "RPBE": -2.69}], "agreement": {"margin": 0.05, "all methods": {"on_each_member's_sign": {"agree": 8, "disagree": 0}, "on_each_pair's_order": {"agree": 25, "disagree": 2, "too_close_to_tell": 1}}, "PBEsol against r²SCAN": {"on_each_member's_sign": {"agree": 8, "disagree": 0}, "on_each_pair's_order": {"agree": 25, "disagree": 1, "too_close_to_tell": 2}, "mean_difference": -0.0188, "mean_absolute_difference_as_percent_of_the_mean_size": 9.7, "mean_absolute_difference_in_changes_between_members_as_percent_of_their_mean_size": 20.1}, "RPBE against r²SCAN": {"on_each_member's_sign": {"agree": 8, "disagree": 0}, "on_each_pair's_order": {"agree": 26, "disagree": 1, "too_close_to_tell": 1}, "mean_difference": 0.0537, "mean_absolute_difference_as_percent_of_the_mean_size": 4.8, "mean_absolute_difference_in_changes_between_members_as_percent_of_their_mean_size": 9.1}}}, {"quantity": "migration barrier in the easiest direction less the perfect crystal's, in eV", "methods_and_checks": ["r²SCAN forms and saddles in the DFT code, from a learned potential's search, with the other methods as single points on those structures, scaled to their own lattices. They're at 0 K, with one defect in a small periodic cell. Each migration barrier counts from the lowest state in its own cell, so an interface that binds the mover can have a higher one than the crystal and still carry more. A migration barrier leaves out the cost of forming the defect. Antisites weren't sought beside a guest, while one of the host's own defects stands for any small group that was found with that atom less or more. Guests weren't tried inside the liner or cap. This sort missed its lab check, of activation energies along wires' interfaces. Differences between liners or caps were off by 0.39 eV, or 128% of their measured size. Real liners and caps are often amorphous, and ours are crystals."], "members": [{"member": "H as an interstitial", "r²SCAN": 0.76, "PBEsol": 0.73, "RPBE": 0.68}, {"member": "B as an interstitial", "r²SCAN": 0.99, "PBEsol": 1.11, "RPBE": 0.91}, {"member": "C as an interstitial", "r²SCAN": -0.03, "PBEsol": -0.19, "RPBE": -0.07}, {"member": "N as an interstitial", "r²SCAN": 0.51, "PBEsol": 0.36, "RPBE": 0.52}, {"member": "O as an interstitial", "r²SCAN": 0.93, "PBEsol": 1.02, "RPBE": 0.92}, {"member": "F as an interstitial", "r²SCAN": 1.8, "PBEsol": 1.56, "RPBE": 1.49}, {"member": "the Al interstitial", "note": "At the interface its lowest form is Al on Ru and what that has displaced, which in r²SCAN is 1.17 eV under the lowest listed one with no antisite. In the perfect crystal its lowest form is Al on Ru and what that has displaced, which in r²SCAN is 0.44 eV under the lowest listed one with no antisite. For the Al interstitial, at the interface: its lowest form has an atom on another element's site, and might come apart. For the Al interstitial, at the interface: its route along [001] passes a form with an atom on another element's site, and such routes weren't sought systematically. For the Al interstitial, in the perfect crystal: its lowest form has an atom on another element's site, and might come apart. For the Al interstitial, in the perfect crystal: its route in any direction passes a form with an atom on another element's site, and such routes weren't sought systematically.", "r²SCAN": 2.11, "PBEsol": 2.2, "RPBE": 2.0}, {"member": "the Ru interstitial", "note": "For the Ru interstitial, at the interface: the host can rebuild around it into a structure that is 0.34 eV lower in r²SCAN, at the relaxations' settings. That was set aside, so its forms here are only metastable, and a route through rebuilt ones might have a lower top.", "r²SCAN": 1.5, "PBEsol": 1.69, "RPBE": 1.37}], "agreement": {"margin": 0.05, "all methods": {"on_each_member's_sign": {"agree": 7, "disagree": 0, "too_close_to_tell": 1}, "on_each_pair's_order": {"agree": 26, "disagree": 1, "too_close_to_tell": 1}}, "PBEsol against r²SCAN": {"on_each_member's_sign": {"agree": 7, "disagree": 0, "too_close_to_tell": 1}, "on_each_pair's_order": {"agree": 27, "disagree": 1}, "mean_difference": -0.0112, "mean_absolute_difference_as_percent_of_the_mean_size": 12.4, "mean_absolute_difference_in_changes_between_members_as_percent_of_their_mean_size": 22.1}, "RPBE against r²SCAN": {"on_each_member's_sign": {"agree": 7, "disagree": 0, "too_close_to_tell": 1}, "on_each_pair's_order": {"agree": 27, "disagree": 0, "too_close_to_tell": 1}, "mean_difference": -0.0937, "mean_absolute_difference_as_percent_of_the_mean_size": 8.9, "mean_absolute_difference_in_changes_between_members_as_percent_of_their_mean_size": 12.9}}}, {"quantity": "activation energy of that mover's dilute flux in the easiest direction less the perfect crystal's, in eV (with the segregation energy counted)", "methods_and_checks": [{"for": ["H as an interstitial", "B as an interstitial", "C as an interstitial", "N as an interstitial", "O as an interstitial", "F as an interstitial", "the Ru interstitial"], "about": "r²SCAN forms and saddles in the DFT code, from a learned potential's search, with the other methods as single points on those structures, scaled to their own lattices. They're at 0 K, with one defect in a small periodic cell. Each migration barrier counts from the lowest state in its own cell, so an interface that binds the mover can have a higher one than the crystal and still carry more. A migration barrier leaves out the cost of forming the defect. Antisites weren't sought beside a guest, while one of the host's own defects stands for any small group that was found with that atom less or more. Guests weren't tried inside the liner or cap. This sort missed its lab check, of activation energies along wires' interfaces. Differences between liners or caps were off by 0.39 eV, or 128% of their measured size. Real liners and caps are often amorphous, and ours are crystals."}, {"for": ["the Al interstitial"], "about": "r²SCAN forms and saddles in the DFT code, from a learned potential's search, with the other methods as single points on those structures, scaled to their own lattices. They're at 0 K, with one defect in a small periodic cell. Each migration barrier counts from the lowest state in its own cell, so an interface that binds the mover can have a higher one than the crystal and still carry more. A migration barrier leaves out the cost of forming the defect. Antisites weren't sought beside a guest, while one of the host's own defects stands for any small group that was found with that atom less or more. Guests weren't tried inside the liner or cap. This sort missed its lab check, of activation energies along wires' interfaces. Differences between liners or caps were off by 0.39 eV, or 128% of their measured size. Real liners and caps are often amorphous, and ours are crystals. The perfect crystal's energy, from which a segregation energy counts, is corrected to a cell of 432 sites, by r²SCAN's change there, in every method. "}], "members": [{"member": "H as an interstitial", "r²SCAN": 0.05, "PBEsol": 0.01, "RPBE": 0.0}, {"member": "B as an interstitial", "r²SCAN": -0.41, "PBEsol": -0.41, "RPBE": -0.39}, {"member": "C as an interstitial", "r²SCAN": -0.2, "PBEsol": -0.26, "RPBE": -0.17}, {"member": "N as an interstitial", "r²SCAN": -0.91, "PBEsol": -0.89, "RPBE": -0.87}, {"member": "O as an interstitial", "r²SCAN": -1.69, "PBEsol": -1.4, "RPBE": -1.58}, {"member": "F as an interstitial", "r²SCAN": -1.31, "PBEsol": -1.36, "RPBE": -1.39}, {"member": "the Al interstitial", "note": "At the interface its lowest form is Al on Ru and what that has displaced, which in r²SCAN is 1.17 eV under the lowest listed one with no antisite. In the perfect crystal its lowest form is Al on Ru and what that has displaced, which in r²SCAN is 0.44 eV under the lowest listed one with no antisite. For the Al interstitial, at the interface: its lowest form has an atom on another element's site, and might come apart. For the Al interstitial, at the interface: its route along [001] passes a form with an atom on another element's site, and such routes weren't sought systematically. For the Al interstitial, in the perfect crystal: its lowest form has an atom on another element's site, and might come apart. For the Al interstitial, in the perfect crystal: its route in any direction passes a form with an atom on another element's site, and such routes weren't sought systematically.", "r²SCAN": -1.09, "PBEsol": -1.28, "RPBE": -1.22}, {"member": "the Ru interstitial", "note": "For the Ru interstitial, at the interface: the host can rebuild around it into a structure that is 0.34 eV lower in r²SCAN, at the relaxations' settings. That was set aside, so its forms here are only metastable, and a route through rebuilt ones might have a lower top.", "r²SCAN": -1.05, "PBEsol": -1.28, "RPBE": -1.32}], "agreement": {"margin": 0.05, "all methods": {"on_each_member's_sign": {"agree": 7, "disagree": 0, "too_close_to_tell": 1}, "on_each_pair's_order": {"agree": 26, "disagree": 0, "too_close_to_tell": 2}}, "PBEsol against r²SCAN": {"on_each_member's_sign": {"agree": 7, "disagree": 0, "too_close_to_tell": 1}, "on_each_pair's_order": {"agree": 26, "disagree": 0, "too_close_to_tell": 2}, "mean_difference": -0.0325, "mean_absolute_difference_as_percent_of_the_mean_size": 13.1, "mean_absolute_difference_in_changes_between_members_as_percent_of_their_mean_size": 24.5}, "RPBE against r²SCAN": {"on_each_member's_sign": {"agree": 7, "disagree": 0, "too_close_to_tell": 1}, "on_each_pair's_order": {"agree": 27, "disagree": 0, "too_close_to_tell": 1}, "mean_difference": -0.0412, "mean_absolute_difference_as_percent_of_the_mean_size": 10.9, "mean_absolute_difference_in_changes_between_members_as_percent_of_their_mean_size": 19.6}}}]}